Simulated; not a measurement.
{"formula": "Ni8In2P", "space_group": "P4/mmm", "property": "plasma frequency and Fermi velocity", "method": {"name": "r²SCAN", "program": "The DFT code and BoltzTraP2 26.3.1", "known_error": "In our tests on 28 metals, its plasma frequencies missed the measured ones by 13% in the median and were mostly too high, most of all in the magnets Fe and FeSn, at 1.7 and 2.6 times the measured."}, "notes": ["BoltzTraP2 interpolated the bands from 371 irreducible k-points. The sums over the Fermi surface are at 300 K, without spin–orbit coupling. The plasma frequency is Drude's, unscreened. All electrons are taken to have one mean free path λ, which isn't calculated. Correlations that make electrons heavier are left out.", "These are the figures of the magnetic order that is given, and can change much with that order."], "caution": "The crystal's structure or ground state is in some doubt; see the notes after the results.", "structure": {"cell": {"a": 3.662, "c": 10.097}, "sites": [["Ni", "2e", 0, 0.5, 0.5], ["Ni", "2g", 0, 0, 0.3181], ["Ni", "4i", 0, 0.5, 0.1252], ["In", "2h", 0.5, 0.5, 0.3133], ["P", "1a", 0, 0, 0]], "relaxed_in": "r²SCAN", "starting_structure": "a guess, made by putting other elements into a structure that a learned potential had relaxed, and scaling its cell"}, "values": {"plasma_frequency_eV": 2.76, "rms_fermi_velocity_1e5_m_per_s": 2.62, "resistivity_times_mean_free_path_1e-16_ohm_m2": 20.8, "lowest_plasma_frequency_eV": 2.3, "highest_plasma_frequency_eV": 2.96, "resistivity_times_mean_free_path_along_best_axis_1e-16_ohm_m2": 19.0, "resistivity_times_mean_free_path_along_worst_axis_1e-16_ohm_m2": 26.0, "spin_polarisation_of_current_percent": 19}, "ground_state": {"method": "r²SCAN", "program": "dft", "energy_above_hull_meV_per_atom": 31, "magnetic_order": "ferromagnetic", "kind_of_order_is_decided_in_this_method": false}, "notes_on_the_results": {"notes": ["The plasma frequency is 2.96 eV in the ab plane and 2.30 along c, with a root mean square of 2.76.", "The resistivity times λ is 19.0 × 10⁻¹⁶ Ω m² in the ab plane and 26.0 along c, with a harmonic mean of 20.8.", "The mean plasma frequency is 2.12 eV for the majority spin and 1.76 eV for the minority spin, which add in squares. In these sums the two spins have 0.12 and 0.40 states per eV and atom, with root-mean-square velocities of 4.24 and 1.90 × 10⁵ m/s. With one relaxation time, the current's spin polarisation is 19%, in favour of the majority spin.", "The remaining notes are on the crystal's structure and ground state.", "The magnetic order is undecided, since the lowest states are too close to rank with confidence. DFT often gives a metal weak moments that the real one lacks, so this one's may not be real."]}, "run_times": {"this_property": ["r²SCAN single point with band energies, 5 runs (11 atoms, 784 k-points, spin-polarised): from 21 s to 53 s (both of those: bands at 320 k-points) on 16 vCPUs, summing to 3.0 min.", "BoltzTraP2, band interpolation and Boltzmann transport, 3 runs (11 atoms, 23 bands): from 9 s (72 irreducible k-points) to 12 s (371 irreducible k-points) on 4 vCPUs (AMD EPYC), summing to 31 s.", "Together these used 51 vCPU-minutes."]}}